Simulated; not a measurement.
{"formula": "Ag2SiTe3", "space_group": "Cc", "property": "Seebeck coefficient against doping and temperature", "of": {"carriers": "electrons"}, "method": {"name": "Boltzmann equation at a constant relaxation time, on HSE06's bands with spin–orbit coupling, as our own script fitted them to its levels and r²SCAN's", "program": "The DFT code and BoltzTraP2 26.3.1", "known_error": "In our tests on 16 doped crystals with gaps under 1 eV in r²SCAN, it missed 66 measured coefficients by 20 μV/K in the median, and nine in ten by under 70."}, "notes": ["BoltzTraP2 interpolated the bands from 317 k-points that symmetry leaves distinct, and misses further points near the edges by about 1 meV.", "Each mass is that of one parabolic band with as many electrons and the same conductivity or Seebeck coefficient. Those are of the electrons alone, and count the undoped crystal's own among them.", "The values without an axis are for grains of all orientations side by side. In so low a symmetry the axes are the conductivity's principal ones, which are found anew at each doping and temperature.", "While one sign of carrier conducts, the coefficient depends on how the relaxation time changes with energy, and not on its length. The second set of values has scattering in proportion to the density of states, which in doped crystals missed measurements by more, nearly always falling short, and sometimes had the wrong sign.", "Doping only moves the Fermi level in the static crystal's bands, which is crude at 10²¹ per cm³. Phonon drag and polarons are left out, and whether the crystal can be so doped or so heated isn't calculated.", "The remaining notes are on the crystal's structure and ground state.", "r²SCAN+rVV10 puts Cu's and Ag's filled d levels too high, so such a compound's gap is typically 0.6 to 1.1 eV too narrow, and can close.", "With spin–orbit coupling a gap in r²SCAN+rVV10 is usually too narrow, so it needn't be nearer the real one than the gap without."], "caution": "Some of these results are doubtful; see the notes after them.", "values": {"net_doping_per_cm3": [1e+18, 1e+19, 1e+20, 1e+21], "seebeck_coefficient_microvolt_per_K": {"300 K": [-239, -92, -77, -39], "600 K": [-374, -208, -142, -66], "900 K": [-504, -329, -199, -85]}, "seebeck_coefficient_with_scattering_by_density_of_states_microvolt_per_K": {"300 K": [-181, -40, 77, -22], "600 K": [-280, -103, 29, 15], "900 K": [-373, -184, -24, 44]}, "seebeck_coefficient_by_axis_microvolt_per_K": {"best conducting": {"300 K": [-242, -95, -88, -41], "600 K": [-382, -217, -160, -69], "900 K": [-520, -347, -217, -88]}, "second": {"300 K": [-239, -91, -71, -41], "600 K": [-376, -209, -132, -67], "900 K": [-502, -323, -188, -86]}, "third": {"300 K": [-236, -87, -59, -31], "600 K": [-358, -188, -112, -53], "900 K": [-473, -297, -166, -72]}}, "conductivity_over_relaxation_time_1e18_per_ohm_m_s": {"300 K": [0.19, 1.6, 7.0, 32], "600 K": [0.13, 1.1, 5.9, 29], "900 K": [0.073, 0.67, 4.7, 26]}, "conductivity_over_relaxation_time_by_axis_1e18_per_ohm_m_s": {"best conducting": {"300 K": [0.25, 2.1, 11, 60], "600 K": [0.18, 1.6, 9.2, 53], "900 K": [0.11, 0.99, 7.5, 47]}, "second": {"300 K": [0.16, 1.3, 5.8, 23], "600 K": [0.11, 0.95, 4.9, 21], "900 K": [0.063, 0.57, 3.9, 19]}, "third": {"300 K": [0.15, 1.2, 4.5, 15], "600 K": [0.1, 0.82, 3.7, 13], "900 K": [0.05, 0.45, 2.8, 12]}}, "undoped_seebeck_coefficient_microvolt_per_K": {"600 K": -385, "900 K": -197}, "undoped_seebeck_coefficient_with_scattering_by_density_of_states_microvolt_per_K": {"600 K": -752, "900 K": -496}, "undoped_seebeck_coefficient_by_axis_microvolt_per_K": {"best conducting": {"600 K": -266, "900 K": -145}, "second": {"600 K": -575, "900 K": -317}, "third": {"600 K": -431, "900 K": -180}}, "undoped_conductivity_over_relaxation_time_1e18_per_ohm_m_s": {"600 K": 0.0003, "900 K": 0.012}, "undoped_conductivity_over_relaxation_time_by_axis_1e18_per_ohm_m_s": {"best conducting": {"600 K": 0.00044, "900 K": 0.018}, "second": {"600 K": 0.00022, "900 K": 0.009}, "third": {"600 K": 0.00022, "900 K": 0.0081}}, "undoped_carriers_of_each_sign_per_cm3": {"600 K": 1600000000000000.0, "900 K": 1.1e+17}, "fermi_level_above_the_conduction_band_bottom_eV": {"300 K": [0.0, 0.1, 0.27, 0.43], "600 K": [-0.08, 0.05, 0.22, 0.42], "900 K": [-0.23, -0.05, 0.15, 0.4]}, "conductivity_mass_in_electron_masses": {"300 K": [0.15, 0.18, 0.4, 0.87], "600 K": [0.22, 0.25, 0.47, 0.96], "900 K": [0.39, 0.42, 0.59, 1.1]}, "seebeck_mass_in_electron_masses": {"300 K": [0.13, 0.15, 0.58, 1.3], "600 K": [0.2, 0.24, 0.61, 1.1], "900 K": [0.39, 0.43, 0.68, 1.0]}, "highest_power_factor_over_relaxation_time_1e10_W_per_m_K2_s": {"300 K": 8.7, "600 K": 19, "900 K": 26}, "doping_at_that_power_factor_per_cm3": {"300 K": 4e+20, "600 K": 4e+20, "900 K": 4e+20}, "seebeck_coefficient_at_that_power_factor_microvolt_per_K": {"300 K": -70, "600 K": -109, "900 K": -137}, "with_a_coefficient_of_at_least_100_microvolt_per_K": {"highest_power_factor_over_relaxation_time_1e10_W_per_m_K2_s": {"300 K": 1.4}, "doping_at_that_power_factor_per_cm3": {"300 K": 5e+18}, "seebeck_coefficient_at_that_power_factor_microvolt_per_K": {"300 K": -132}}, "gap_of_these_bands_eV": 0.94}, "structure": {"cell": {"a": 7.431, "b": 13.48, "c": 7.399, "beta": 105.87}, "sites": [["Ag", "4a", 0, 0.0958, 0], ["Ag", "4a", 0.0325, 0.2654, 0.5385], ["Si", "4a", 0.0421, 0.42, 0.0421], ["Te", "4a", 0.3884, 0.4161, 0.1143], ["Te", "4a", 0.3988, 0.0695, 0.1777], ["Te", "4a", 0.4135, 0.2321, 0.6507]], "relaxed_in": "r²SCAN+rVV10", "starting_structure": "a guess, made by putting other elements into another crystal's structure, and relaxing or resizing it with learned potentials"}, "ground_state": {"method": "r²SCAN+rVV10", "program": "dft", "energy_above_hull_meV_per_atom": 21, "magnetic_order": "none"}, "notes_on_the_results": {"notes": ["The bands are r²SCAN's, corrected by a fit to HSE06's own levels at 36 k-points. Near the edges the fit misses a point that is left out of it by about 4 meV, on average.", "The bands have a gap of 0.94 eV, against a gap of 0.58 eV in r²SCAN with spin–orbit coupling. HSE06 was made self-consistent on a thin k-mesh, which can widen a narrow gap by about 0.05 eV.", "Within 0.3 eV of their bottom, the conduction bands have minima at Γ (one valley), at a point near k = (0.32, 0.98, −0.3) (2 valleys, in one spin–orbit branch, 0.26 eV higher) and at the zone-boundary point k = (0, 1, 0) (one valley, 0.27 eV higher). Here k is in the reciprocal axes of the conventional cell. Valleys with a barrier of under 15 meV between them count as one. Where the coupling parts the spins, a valley that is named for a point may lie beside it.", "The undoped values hang on the gap, and the coefficient above all on the assumption that electrons and holes have the same relaxation time. At 600 K they hold only for a perfect crystal, since a real one's defects can outnumber so few carriers. At 300 K the gap is too wide for the sums to give them.", "The highest power factor is sought among the dopings of 10¹⁷ to 10²¹ per cm³ that give the coefficient the carriers' own sign, and leave the Fermi level within 0.5 eV of the gap. At 300 K its coefficient is under 100 μV/K in size, so the carriers' own conduction of heat would leave a poor thermoelectric.", "The remaining notes are on the crystal's structure and ground state.", "Another structure of this formula, one built by analogy with a form of Ag₂SiS₃, in space group P2_1/c, lies 6 meV per atom below the crystal."]}, "run_times": {"this_property": ["r²SCAN single point, 2 runs (12 atoms): 11 s (3×3×3 k-mesh) and 32 s (5×5×5 k-mesh) on 4 vCPUs (AMD EPYC).", "r²SCAN single point with band energies (12 atoms, 80 k-points, bands at 104 k-points): 28 s on 16 vCPUs (AMD EPYC).", "r²SCAN single point with band energies (12 atoms, 80 k-points, bands at 5 k-points): 22 s on 4 vCPUs (AMD EPYC).", "r²SCAN+SOC single point with band energies, 9 runs (12 atoms, 60 k-points): from 31 s (bands at 6 k-points) to 74 s (bands at 69 k-points) on 16 vCPUs (AMD EPYC), summing to 8.0 min.", "Gaussian-process model of a hybrid's correction to the bands, 3 runs: 2 to 3 s each on 4 vCPUs (Intel Xeon), summing to 7 s.", "HSE06+SOC single point with band energies, 3 runs (12 atoms, 12 k-points, light settings): from 97 s (bands at 9 k-points) to 2.4 min (bands at 12 k-points) on 32 vCPUs (AMD EPYC), summing to 5.8 min.", "BoltzTraP2, band interpolation and Boltzmann transport (12 atoms, 12 bands, 317 irreducible k-points): 17 s on 4 vCPUs (Intel Xeon).", "BoltzTraP2, band interpolation and search for valleys (12 atoms, 12 bands, 317 irreducible k-points): 12 s on 4 vCPUs (Intel Xeon).", "Together these used 5.4 vCPU-hours."]}}